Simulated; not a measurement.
{"property": "nucleation of a metal on a surface: a small cluster", "metal": "Mo", "atoms": 2, "substrate": "bare GaAs(110)", "series": ["Mo clusters on bare GaAs(110), by the number of atoms", "Clusters of 2 atoms on bare GaAs(110), by the metal", "Clusters of 2 Mo atoms, by the substrate"], "slab": "The slab was cut from the bulk crystal, with 5 atomic layers and a bare, relaxed back. The lowest 2 are held. Its cell has 60 atoms.", "method": "Plane-wave PAW DFT, with a dipole correction, a 2×2 k-mesh shifted off Γ and 0.03 eV of Gaussian smearing, from which the energies are extrapolated to none. r²SCAN+rVV10 (cutoff 450 eV) chose the structures. PBEsol (420 eV) and rev-vdW-DF2 (420 eV) relaxed those again wherever they give a value, with no wider search. All are on r²SCAN+rVV10's lattice. HSE06+D3(BJ) (420 eV) gives single points on r²SCAN+rVV10's structures. In the DFT code each final energy had a search for lower electronic states with collinear spins, which doesn't try every magnetic order. There is no spin–orbit, zero-point or thermal term, and no vibrations were calculated. The free atom is in each method's lowest state, which needn't be the real atom's.", "search": "The learned potentials PET-MAD-S v1.6.0 and PET-OMat-S v1.0.0 (with D3) and a third one relaxed 486 random, grown and altered starts, some of them as deep as the lone adatom, and any that split or came within 4.3 Å of its periodic image was dropped. r²SCAN+rVV10 at 450 eV on a 1×1 k-mesh shifted off Γ began to relax 12 of their low structures, and went on with 6, of which 3 had the full settings. A potential also chose some of the relaxations' steps, but every structure here ends on DFT's own forces (at most 0.06 eV/Å, or 0.08 in the other relaxed methods). The lone adatom was relaxed from a structure that another search had found.", "definitions": "On the learned potentials most of this metal's clusters break bonds of this surface, so flat and heaped ones aren't compared. The energies are of the lowest structure that was met by relaxing clusters onto the surface, and include any reaction, so the binding against free atoms is only a lower bound. A positive binding is a gain.", "known_errors": "This method missed our own marks against measurements. In r²SCAN+rVV10, dimers' binding on metals had a median error of 47% (0.09 eV; always guessing the measured median gives 34%), too strong in 6 of 14, with the right sign in 10 of 11 changes over 0.1 eV. Lone atoms' binding, nearly all on metals, had a median error of 26% (0.53 eV; always guessing the measured median gives 15%), too strong in 21 of 26, with the right sign in 48 of 62 changes over 0.1 eV. Whether the flat cluster of six is the lower gave the observed wetting in 50 of 59 pairs, and wrongly said 'wets' in 9 and 'does not wet' in 0, while guessing that metals alone are wetted gets 50. No nitride, silica or passivated face was among these. A search of twice the effort from another seed, on 5 random pairs of this sort, ended over 0.1 eV lower for 3 of 10 structures and as much higher for 1 (by at most 0.6 eV, or 4% of that one's binding against free atoms).", "doubts": ["Some of these results are doubtful; see the notes after them."], "energies_eV": {"binding per atom, against lone adatoms": {"r²SCAN+rVV10": 0.67, "PBEsol": 0.68, "rev-vdW-DF2": 0.58, "HSE06+D3(BJ)": 0.53}, "energy per atom over the bulk metal": {"r²SCAN+rVV10": 2.22, "PBEsol": 1.94, "rev-vdW-DF2": 2.04}, "binding per atom, against free atoms": {"r²SCAN+rVV10": 3.77, "PBEsol": 5.18, "rev-vdW-DF2": 4.72, "HSE06+D3(BJ)": 3.71}}, "agreement_on_the_sign": {"binding per atom, against lone adatoms": "all 4 methods agree"}, "structures_in_r²SCAN+rVV10": {"surface_cell_ang": [[11.98, 0.0], [0.0, 11.3]], "lowest": {"shape": "a line", "distances_between_neighbours_ang": [2.21], "each_atom's_nearest_in_the_slab_ang": ["Ga 2.53, Ga 2.58, As 2.65, As 2.66, As 2.66, Ga 2.88", "As 2.52, Ga 2.57, As 2.67, As 2.67, Ga 2.71"], "heights_over_the_clean_slab's_highest_atom_but_H_ang": [-1.8, -0.74], "slab_bonds_parted": {"As–Ga": 1}, "largest_move_of_a_slab_atom_but_H_ang": 1.37, "bader_charge_e": 0.94, "atoms'_Hirshfeld_moments_muB": [0.0, 0.0], "moment_of_the_cell_muB": 0.0, "highest_filled_and_lowest_empty_level_on_the_mesh_from_the_vacuum_eV": [-4.94, -4.26], "binding_within_the_cluster_lifted_off_and_frozen_eV": 2.31, "binding_of_that_frozen_cluster_to_the_slab_eV": 5.22, "distance_to_its_periodic_image_ang": 9.9, "atoms_from_its_middle_ang": ["Mo 0.59 -0.77 -0.53", "Mo -0.59 0.77 0.53"], "nearest_slab_atoms_ang": ["As -0.62 2.85 -0.88", "Ga 1.57 1.54 -0.92", "Ga -2.78 0.97 -0.80", "Ga 2.95 -0.83 0.53", "As 0.79 -0.88 2.10", "As -0.83 -2.98 -0.88", "As 1.31 -0.04 -2.99", "As -2.86 -0.16 1.59", "Ga -0.80 -1.47 -2.95", "Ga -1.19 -2.02 1.39", "As 3.22 -2.87 -0.91"]}}, "states_in_HSE06+D3(BJ)": {"lowest": {"moment_of_the_cell_muB": 0.0, "highest_filled_and_lowest_empty_level_on_the_mesh_from_the_vacuum_eV": [-5.07, -4.07]}, "clean slab": {"band_edges_from_the_vacuum_on_a_2x2_mesh_through_Gamma_eV": [-5.33, -4.0]}}, "lone_adatom": {"binding_against_the_free_atom_eV": {"r²SCAN+rVV10": 3.1, "PBEsol": 4.51, "rev-vdW-DF2": 4.14, "HSE06+D3(BJ)": 3.18}, "in_r²SCAN+rVV10": {"each_atom's_nearest_in_the_slab_ang": ["As 2.23, Ga 2.39, Ga 2.43"], "heights_over_the_clean_slab's_highest_atom_but_H_ang": [-1.0], "slab_bonds_parted": {"As–Ga": 1}, "largest_move_of_a_slab_atom_but_H_ang": 1.8, "bader_charge_e": 0.46, "atoms'_Hirshfeld_moments_muB": [0.0], "moment_of_the_cell_muB": 0.0, "highest_filled_and_lowest_empty_level_on_the_mesh_from_the_vacuum_eV": [-5.17, -3.78]}}, "free_atom's_unpaired_electrons": {"r²SCAN+rVV10": 6.0, "PBEsol": 6.0, "rev-vdW-DF2": 6.0, "HSE06+D3(BJ)": 6.0}, "bulk_metal_cohesive_energy_eV": {"r²SCAN+rVV10": 5.99, "PBEsol": 7.12, "rev-vdW-DF2": 6.76}, "clean_slab_in_r²SCAN+rVV10": {"band_edges_from_the_vacuum_on_a_2x2_mesh_through_Gamma_eV": [-5.17, -4.16]}, "notes_on_the_results": {"doubts": ["Under the lone adatom, a slab atom over 4.5 Å away moved by 0.5 Å, so its energy may include a change of the surface itself.", "The lone adatom lies 1.0 Å below the slab's highest atom but H, and so in the surface or a hollow of it.", "An atom of the lowest cluster lies 1.8 Å below the slab's highest atom but H, and so in the surface or a hollow of it.", "On the learned potentials, bonds of the slab parted under 62% of the clusters of four that were let down on it. Such structures are many, so a lower one may well have been missed, for the lone adatom too.", "The program questioned the state or energy of the lone adatom in HSE06+D3(BJ) (dispersion_reference_change)."]}, "run_times": ["relaxations with a learned potential, and not DFT, 3 runs (61 to 62 atoms): 5 to 9 s each on one shared H100.", "search for a cluster's structures on the learned potential PET-MAD-S v1.6.0, 2 runs (61 to 62 atoms): 247 to 583 s each on 8 vCPUs (AMD EPYC).", "search for a cluster's structures on the learned potential PET-OMat-S v1.0.0, 2 runs (61 to 62 atoms): 150 to 480 s each on 8 vCPUs (AMD EPYC, Intel Xeon).", "r²SCAN+rVV10 points of a first look at a cluster, in the DFT code, 9 runs (61 to 62 atoms): 136 to 732 s each on 8 vCPUs (AMD EPYC, Intel Xeon).", "r²SCAN+rVV10 points of a first look at a cluster (first steps chosen on PET-MAD-S v1.6.0, corrected to them), in the DFT code, 3 runs (61 to 62 atoms): 152 to 463 s each on 8 vCPUs (AMD EPYC, Intel Xeon).", "r²SCAN+rVV10 points of a first look at a cluster (first steps chosen on PET-OMat-S v1.0.0, corrected to them), in the DFT code, 4 runs (61 to 62 atoms): 138 to 703 s each on 8 vCPUs (AMD EPYC, Intel Xeon).", "r²SCAN+rVV10 points that relax a cluster (first steps chosen on PET-OMat-S v1.0.0, corrected to them), in the DFT code, 2 runs (61 to 62 atoms): 72 to 370 s each on 8 vCPUs (AMD EPYC).", "r²SCAN+rVV10 points that relax a cluster, in the DFT code, 3 runs (61 to 62 atoms): 92 to 186 s each on 8 vCPUs (AMD EPYC, Intel Xeon).", "r²SCAN+rVV10 points that relax a cluster (first steps chosen on PET-MAD-S v1.6.0, corrected to them), in the DFT code, 2 runs (61 to 62 atoms): 183 to 359 s each on 8 vCPUs (AMD EPYC).", "r²SCAN+rVV10 points that relax a cluster, with the search for lower states (first steps chosen on PET-OMat-S v1.0.0, corrected to them), in the DFT code, 2 runs (61 to 62 atoms): 377 to 409 s each on 16 vCPUs (AMD EPYC).", "r²SCAN+rVV10 points that relax a cluster, with the search for lower states, in the DFT code, 2 runs (61 to 62 atoms): 225 to 282 s each on 16 vCPUs (AMD EPYC).", "search for a cluster's structures at the lone adatom's depth, on the learned potential PET-MAD-S v1.6.0 (62 atoms): 112 s on 16 vCPUs (AMD EPYC).", "search for a cluster's structures at the lone adatom's depth, on the learned potential PET-OMat-S v1.0.0 (62 atoms): 86 s on 16 vCPUs (AMD EPYC).", "r²SCAN+rVV10 points of a first look at a cluster (first steps chosen on PET-MAD-S v1.6.0, corrected to them), in the DFT code, 2 runs (62 atoms): 38 to 54 s each on one H100.", "r²SCAN+rVV10 points of a first look at a cluster (first steps chosen on PET-OMat-S v1.0.0, corrected to them), in the DFT code, 2 runs (62 atoms): 27 to 33 s each on one H100.", "r²SCAN+rVV10 points that relax a cluster (first steps chosen on PET-OMat-S v1.0.0, corrected to them), in the DFT code (62 atoms): 28 s on one H100.", "r²SCAN+rVV10 points that relax a cluster (first steps chosen on PET-MAD-S v1.6.0, corrected to them), in the DFT code (62 atoms): 48 s on one H100.", "r²SCAN+rVV10 points that relax a cluster, with the search for lower states (first steps chosen on PET-OMat-S v1.0.0, corrected to them), in the DFT code (62 atoms): 33 s on one H100.", "PBEsol points that relax a cluster, with the search for lower states (first steps chosen on PET-OMat-S v1.0.0, corrected to them), in the DFT code (62 atoms): 38 s on one H100.", "rev-vdW-DF2 points that relax a cluster, with the search for lower states (first steps chosen on PET-OMat-S v1.0.0, corrected to them), in the DFT code (62 atoms): 36 s on one H100.", "HSE06+D3(BJ) single point of a cluster on its slab, with the search for lower states, in the DFT code, 2 runs (61 to 62 atoms): 53 to 93 s each on one H100.", "r²SCAN+rVV10 single points of a cluster lifted off its slab, with the search for lower states, in the DFT code (2 atoms): 23 s on one H100.", "r²SCAN+rVV10 relaxation of a clean slab (60 atoms): 111 s on 16 vCPUs (AMD EPYC).", "test of whether clusters break a slab's bonds, on the learned potential PET-MAD-S v1.6.0 (64 atoms): 128 s on 4 vCPUs (AMD EPYC).", "test of whether clusters break a slab's bonds, on the learned potential PET-OMat-S v1.0.0 (64 atoms): 114 s on 4 vCPUs (AMD EPYC).", "drawing of a cluster's random starts, 5 runs (61 to 63 atoms): 2 to 3 s each on 4 vCPUs (AMD EPYC).", "PBEsol relaxation of a clean slab, 2 runs (60 atoms): 14 to 120 s each on 16 vCPUs (AMD EPYC).", "PBEsol points that relax a cluster, with the search for lower states, in the DFT code (61 atoms): 442 s on 16 vCPUs (Intel Xeon).", "rev-vdW-DF2 relaxation of a clean slab, 2 runs (60 atoms): 21 to 249 s each on 16 vCPUs (AMD EPYC, Intel Xeon).", "rev-vdW-DF2 points that relax a cluster, with the search for lower states, in the DFT code (61 atoms): 153 s on 16 vCPUs (AMD EPYC).", "HSE06+D3(BJ) single point of a cluster on its slab, with the search for lower states, in the DFT code (61 atoms): 53 s on one H200.", "r²SCAN+rVV10 points that relax a cluster, with the search for lower states, in the DFT code (61 atoms): 28 s on one H100.", "PBEsol points that relax a cluster, with the search for lower states, in the DFT code (61 atoms): 26 s on one H100.", "rev-vdW-DF2 points that relax a cluster, with the search for lower states, in the DFT code (61 atoms): 18 s on one H100.", "r²SCAN+rVV10 single point of a clean slab, with the search for lower states, in the DFT code (60 atoms): 86 s on 16 vCPUs (AMD EPYC).", "r²SCAN+rVV10 states of a free atom in the DFT code (1 atoms): 25 s on 8 vCPUs (AMD EPYC).", "r²SCAN+rVV10 relaxation of a bulk metal in the DFT code (1 atoms): 9 s on 8 vCPUs (AMD EPYC).", "r²SCAN+rVV10 single point of a clean slab, for its band edges, in the DFT code (60 atoms): 9 s on one H200.", "PBEsol single point of a clean slab, with the search for lower states, in the DFT code (60 atoms): 54 s on 16 vCPUs (AMD EPYC).", "PBEsol states of a free atom in the DFT code (1 atoms): 10 s on 8 vCPUs (AMD EPYC).", "PBEsol relaxation of a bulk metal in the DFT code (1 atoms): 7 s on 8 vCPUs (AMD EPYC).", "rev-vdW-DF2 single point of a clean slab, with the search for lower states, in the DFT code (60 atoms): 70 s on 16 vCPUs (AMD EPYC).", "rev-vdW-DF2 states of a free atom in the DFT code (1 atoms): 18 s on 8 vCPUs (AMD EPYC).", "rev-vdW-DF2 relaxation of a bulk metal in the DFT code (1 atoms): 7 s on 8 vCPUs (AMD EPYC).", "HSE06+D3(BJ) single point of a clean slab, with the search for lower states, in the DFT code (60 atoms): 43 s on one H200.", "HSE06+D3(BJ) states of a free atom in the DFT code (1 atoms): 21 s on 8 vCPUs (AMD EPYC).", "HSE06+D3(BJ) single point of a clean slab, for its band edges, in the DFT code (60 atoms): 15 s on one H200."]}